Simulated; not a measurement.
{"series": "Adsorption of light diatomic gases on bare GaN(10-10)", "what_changes": "the molecule", "about": "These values are gathered from the members' own records, and the series may have further members that aren't given here. A pair of members is compared in the methods that have both. The methods disagree on it if two put it in opposite orders, each by more than any stated margin, and it's otherwise too close to tell if one is within that margin. Signs are counted likewise. A percentage is null where the mean size is within the margin. Agreement between methods doesn't show that they're right.", "quantities": [{"quantity": "adsorption energy, in eV", "methods_and_checks": ["Plane-wave PAW DFT, with one adsorbate in a periodic slab's cell. A learned potential proposed the poses, r²SCAN+rVV10 relaxed the best, and the other functionals took its lowest structure, which they relaxed again on metals and left as it was elsewhere, so another form may be lower in them. Each value is for the lowest structure found in which the adsorbate stays whole, counted from the clean slab and the free adsorbate, and is negative for binding. A member that reacted in every start, or in effect in its lowest structure, is missing. Reactions weren't searched for and no barrier was calculated, so a member with no remark on a lower product may be only metastable too. Members can also differ in their cell, as each one's coverage shows, and unlike surfaces in their slab's thickness and in how fully they're ended."], "members": [{"member": "H2", "note": "1.0 per nm²; no bond to the surface; the search also met a lower product of a reaction, at -1.45 eV in r²SCAN+rVV10; its class is unchecked against measurements", "r²SCAN+rVV10": -0.18, "rev-vdW-DF2": -0.13, "RPBE-D3": -0.13, "HSE06-D3": -0.19, "ωB97M-V": -0.19}, {"member": "N2", "note": "1.0 per nm²; N partly bonded to the surface's Ga at 2.44 Å; its class is unchecked against measurements", "r²SCAN+rVV10": -0.28, "rev-vdW-DF2": -0.2, "RPBE-D3": -0.17, "HSE06-D3": -0.27, "ωB97M-V": -0.27}, {"member": "CO", "note": "1.0 per nm²; C bonded to the surface's N at 1.38 Å; its class is unchecked against measurements", "r²SCAN+rVV10": -0.72, "rev-vdW-DF2": -0.72, "RPBE-D3": -0.58, "HSE06-D3": -0.71, "ωB97M-V": -0.25}, {"member": "NO", "note": "1.0 per nm²; O bonded to the surface's Ga at 1.89 Å; its class is unchecked against measurements", "r²SCAN+rVV10": -1.06, "rev-vdW-DF2": -0.91, "RPBE-D3": -0.65, "HSE06-D3": -1.0, "ωB97M-V": -0.83}, {"member": "O2", "note": "1.0 per nm²; O bonded to the surface's Ga at 1.86 Å; its class is unchecked against measurements", "r²SCAN+rVV10": -0.68, "rev-vdW-DF2": -0.75, "RPBE-D3": -0.44, "HSE06-D3": -0.65, "ωB97M-V": -0.84}], "agreement": {"margin": 0.05, "all methods": {"on_each_member's_sign": {"agree": 5, "disagree": 0}, "on_each_pair's_order": {"agree": 6, "disagree": 1, "too_close_to_tell": 3}}, "rev-vdW-DF2 against r²SCAN+rVV10": {"on_each_member's_sign": {"agree": 5, "disagree": 0}, "on_each_pair's_order": {"agree": 9, "disagree": 0, "too_close_to_tell": 1}, "mean_difference": 0.042, "mean_absolute_difference_as_percent_of_the_mean_size": 12.0, "mean_absolute_difference_in_changes_between_members_as_percent_of_their_mean_size": 23.6}, "RPBE-D3 against r²SCAN+rVV10": {"on_each_member's_sign": {"agree": 5, "disagree": 0}, "on_each_pair's_order": {"agree": 8, "disagree": 0, "too_close_to_tell": 2}, "mean_difference": 0.19, "mean_absolute_difference_as_percent_of_the_mean_size": 32.5, "mean_absolute_difference_in_changes_between_members_as_percent_of_their_mean_size": 38.6}, "HSE06-D3 against r²SCAN+rVV10": {"on_each_member's_sign": {"agree": 5, "disagree": 0}, "on_each_pair's_order": {"agree": 9, "disagree": 0, "too_close_to_tell": 1}, "mean_difference": 0.02, "mean_absolute_difference_as_percent_of_the_mean_size": 4.1, "mean_absolute_difference_in_changes_between_members_as_percent_of_their_mean_size": 7.3}, "ωB97M-V against r²SCAN+rVV10": {"on_each_member's_sign": {"agree": 5, "disagree": 0}, "on_each_pair's_order": {"agree": 7, "disagree": 0, "too_close_to_tell": 3}, "mean_difference": 0.108, "mean_absolute_difference_as_percent_of_the_mean_size": 30.1, "mean_absolute_difference_in_changes_between_members_as_percent_of_their_mean_size": 68.2}}}]}